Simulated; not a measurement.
{"series": "Wet etching by H₂PO₄⁻, with 3 further water molecules: Si–NH₂, with NH₂ or OH on the centre", "what_changes": "the number of OH groups on the centre", "about": "These values are gathered from the members' own records, and the series may have further members that aren't given here. A pair of members is compared in the methods that have both. The methods disagree on it if two put it in opposite orders, each by more than any stated margin, and it's otherwise too close to tell if one is within that margin. Signs are counted likewise. A percentage is null where the mean size is within the margin. Agreement between methods doesn't show that they're right.", "quantities": [{"quantity": "the free-energy barrier at 25 °C, in kJ/mol, as the largest rise from the separate reactants, their complex or an intermediate", "methods_and_checks": ["Each cluster is a free molecule, whose name gives the bond that breaks after a dash, or as atoms 1 and 2 of its SMILES, and one step's rate isn't a film's etch rate. The functionals' values are def2-TZVPD single points by PySCF 2.15.1, in SMD water unless another continuum is named, on B3LYP-D4's structures, which a learned potential proposed, and with B3LYP-D4's vibrations. Any CCSD(T) is Psi4 1.11's DLPNO, with MP2's correction to the basis limit and ωB97M-V's solvation. The separate reactants are the cluster alone, and the etchant with its waters, each at 1 mol/L but for water, which is pure. Every method's barrier is along the path whose top is the lowest found by ωB97M-V, though it may start from a minimum beside that path, and every method's highest free energy is on that same path, which needn't be the lowest by the other methods. These calculations missed their check against measurements. ωB97M-V's barriers are 13 kJ/mol (17%) off on average for molecules in water, and order 49 of 53 clearly different pairs rightly, but its differences are about as far off as the measured ones are large. Against films' etch rates it's 27 kJ/mol (30%) off for Si, Ge and their compounds, and 44 (54%) too low for metals' oxides. It orders only 24 of 35 clear pairs of films rightly, and wrongly makes nitride faster than silica in dilute HF, and Ge slower than Si in H₂O₂."], "members": [{"member": "Si(NH₂)₃–NH₂", "note": "Associative.", "ωB97M-V": 31.1, "ωB97M-V in C-PCM": 47.0}, {"member": "Si(NH₂)₂(OH)–NH₂", "note": "Associative.", "ωB97M-V": 26.0, "PBE0-D3(BJ)": 25.4, "r²SCAN-D4": 21.5, "LC-ωPBE-D3(BJ)": 22.1, "ωB97M-V in C-PCM": 38.0}, {"member": "Si(NH₂)(OH)₂–NH₂", "note": "Associative.", "ωB97M-V": 27.7, "PBE0-D3(BJ)": 27.4, "r²SCAN-D4": 21.8, "LC-ωPBE-D3(BJ)": 25.1, "ωB97M-V in C-PCM": 39.2}, {"member": "Si(OH)₃–NH₂", "note": "Associative.", "ωB97M-V": 26.6, "PBE0-D3(BJ)": 28.8, "r²SCAN-D4": 27.9, "LC-ωPBE-D3(BJ)": 33.6, "ωB97M-V in C-PCM": 25.2}]}, {"quantity": "the path's highest free energy above the separate reactants at 25 °C, in kJ/mol", "methods_and_checks": ["Each cluster is a free molecule, whose name gives the bond that breaks after a dash, or as atoms 1 and 2 of its SMILES, and one step's rate isn't a film's etch rate. The functionals' values are def2-TZVPD single points by PySCF 2.15.1, in SMD water unless another continuum is named, on B3LYP-D4's structures, which a learned potential proposed, and with B3LYP-D4's vibrations. Any CCSD(T) is Psi4 1.11's DLPNO, with MP2's correction to the basis limit and ωB97M-V's solvation. The separate reactants are the cluster alone, and the etchant with its waters, each at 1 mol/L but for water, which is pure. Every method's barrier is along the path whose top is the lowest found by ωB97M-V, though it may start from a minimum beside that path, and every method's highest free energy is on that same path, which needn't be the lowest by the other methods. These calculations missed their check against measurements. ωB97M-V's barriers are 13 kJ/mol (17%) off on average for molecules in water, and order 49 of 53 clearly different pairs rightly, but its differences are about as far off as the measured ones are large. Against films' etch rates it's 27 kJ/mol (30%) off for Si, Ge and their compounds, and 44 (54%) too low for metals' oxides. It orders only 24 of 35 clear pairs of films rightly, and wrongly makes nitride faster than silica in dilute HF, and Ge slower than Si in H₂O₂."], "members": [{"member": "Si(NH₂)₃–NH₂", "ωB97M-V": 31.1, "PBE0-D3(BJ)": 28.1, "r²SCAN-D4": 25.1, "ωB97M-V in C-PCM": 47.0}, {"member": "Si(NH₂)₂(OH)–NH₂", "ωB97M-V": 26.0, "PBE0-D3(BJ)": 22.5, "r²SCAN-D4": 16.3, "LC-ωPBE-D3(BJ)": 22.1, "ωB97M-V in C-PCM": 38.0}, {"member": "Si(NH₂)(OH)₂–NH₂", "ωB97M-V": 27.7, "PBE0-D3(BJ)": 24.2, "r²SCAN-D4": 16.9, "LC-ωPBE-D3(BJ)": 25.1, "ωB97M-V in C-PCM": 39.2}, {"member": "Si(OH)₃–NH₂", "ωB97M-V": 22.0, "PBE0-D3(BJ)": 18.2, "r²SCAN-D4": 8.1, "LC-ωPBE-D3(BJ)": 20.9, "ωB97M-V in C-PCM": 25.2}]}]}